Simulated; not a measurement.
{"material": "P-4m2 AlInAs₂(100) [zincblende (110)] on P-4m2 AlInP₂(100) [zincblende (110)]", "family": "junctions of semiconductors and insulators", "design": {"substrate": "AlInP2", "film": "AlInAs2", "fit": 1}, "method": "One abrupt interface between two stoichiometric slabs in vacuum, at 0 K, with the film strained to the substrate. Indices are on the axes of each space group's standard setting. Each crystal was relaxed beforehand in r²SCAN+rVV10 in VASP. The learned potential PET-MAD ranked its faces and endings, and with D3 chose the arrangement, and but for magnetic metals and some other magnets set the film's thinning and inner displacements and each slab's far face, which DFT holds as they are. r²SCAN+rVV10 in our DFT code (PAW, 480 eV, dipole correction) relaxed up to 6 Å on each side of the interface, and the same atoms of each slab alone, for up to three pairs of endings. The values are those of the pair with the highest work of separation less the cost of its two cuts, which is the potential's less what the bare slabs gain in DFT. Band edges are those of the unstrained bulk crystals in HSE06, plus any spin–orbit shift from r²SCAN in VASP, lined up by the atoms' potentials in each slab's middle, and followed to the interface along any field there.", "check_against_measurements": {"summary": "The valence offsets were compared with published measurements on 103 pairs, whatever face was measured, and the conduction offsets on 40, many of them derived from measured gaps. They were 0.91 and 0.93 eV off (root mean square). Half of the valence offsets were within 0.38 eV, but 19 missed by over 1 eV, and the worst by 3.9 eV. Sorted afterwards, those with a face that is said to be made neutral by a partly filled plane, or with a warning of a field, did no better than predicting no change, and those with a gap of over 6 eV were about 1.2 eV off. The work and the dipole are unchecked. About a fifth of the library was added after this comparison: most of its magnets, ordered alloys and semimetals, every crystal of over 24 atoms, and those with Pr, Nd or a noble gas.", "properties": {"valence offset": {"bar": "missed, with a mean error in a change of 0.92 eV, against a bar of 0.35 and 1.76 for predicting no change", "least_change_taken_as_resolved": "0.95 eV"}, "conduction offset": {"bar": "missed, with a mean error in a change of 0.70 eV, against a bar of 0.35 and 1.42 for predicting no change", "least_change_taken_as_resolved": "0.95 eV"}}}, "warnings": ["Under this face, AlInP₂'s ordered cell has planes with unlike shares of In and Al, where a random alloy's are alike. So its bare levels and the values belong to this ordering and ending, and needn't be the alloy's.", "Under this face, AlInAs₂'s ordered cell has planes with unlike shares of In and Al, where a random alloy's are alike. So its bare levels and the values belong to this ordering and ending, and needn't be the alloy's.", "AlInP₂ is a small ordered cell, which stands for a crystal whose mixed atoms are usually disordered. Its gap and band edges may differ from a random one's by a few tenths of an eV.", "AlInAs₂ is a small ordered cell, which stands for a crystal whose mixed atoms are usually disordered. Its gap and band edges may differ from a random one's by a few tenths of an eV.", "Nothing tests how far the two crystals would react in time, or whether this interface could be grown. Other faces, endings or oxygen contents can give very different values."], "substrate": {"formula": "AlInP2", "space_group": "P-4m2", "lattice_lengths_A": [4.0, 4.0, 5.688], "face": "(100)", "cells_in_the_ending": 1, "outer_planes_before_relaxing": "AlP, InP at 2.0 Å", "on_the_relaxed_bare_face": "each element's outermost atom lies at a depth of 0.0 Å for P, 0.7 Å for Al and 2.1 Å for In", "hse06_gap_eV": 2.19, "r2scan_rvv10_gap_without_spin_orbit_coupling_eV": 1.84, "spin_orbit_coupling_included": true, "bare_ionisation_energy_eV": 5.96, "bare_electron_affinity_eV": 3.77}, "film": {"formula": "AlInAs2", "space_group": "P-4m2", "lattice_lengths_A": [4.14, 4.14, 5.898], "face": "(100)", "cells_in_the_ending": 1, "outer_planes_before_relaxing": "AlAs, InAs at 2.1 Å", "on_the_relaxed_bare_face": "each element's outermost atom lies at a depth of 0.0 Å for As, 0.8 Å for Al and 2.3 Å for In", "note": "The lattice lengths are the unstrained crystal's, and the bare levels the strained film's.", "hse06_gap_eV": 1.4, "r2scan_rvv10_gap_without_spin_orbit_coupling_eV": 1.22, "spin_orbit_coupling_included": true, "bare_ionisation_energy_eV": 5.33, "bare_electron_affinity_eV": 3.93}, "fit": "1 cell of AlInAs₂(100) on 1 of AlInP₂(100), with [010] along [010], in 22.7 Å² and 44 atoms; the film is strained by −3.4% and −3.6% in the plane and +2.7% along its normal", "values": {"valence_offset_eV": 0.58, "conduction_offset_eV": -0.21, "work_of_separation_J_per_m2": 2.08, "shortest_distance_across_A": 2.37, "interface_dipole_eV": -0.05, "alignment": "straddling (type I), with the lower conduction edge in AlInAs₂ and the higher valence edge in AlInAs₂"}, "standard_errors": {}, "definitions": {"valence_offset_eV": "The film's valence edge less the substrate's.", "conduction_offset_eV": "The film's conduction edge less the substrate's.", "work_of_separation_J_per_m2": "The energy to part the interface into two relaxed slabs, with the film still strained.", "shortest_distance_across_A": "The shortest distance between an atom of the substrate and one of the film.", "interface_dipole_eV": "How far joining raises the film's levels against the substrate's, from where a common vacuum level puts them."}, "search": ["the learned potential PET-MAD, with D3's dispersion, relaxed 64 placings of 4 pairs of endings, and has a work of separation of 2.06 J/m² for this one", "AlInP₂ ends, before relaxing and in one cell of its face, in AlP, InP at 2.0 Å", "AlInAs₂ ends, before relaxing and in one cell of its face, in AlAs, InAs at 2.1 Å", "AlInP₂'s indices are on its ordered cell's axes, and its (100) is the (110) face of its parent zincblende", "AlInAs₂'s indices are on its ordered cell's axes, and its (100) is the (110) face of its parent zincblende"], "other_endings": ["in the same DFT with AlInAs₂ ending in InAs, AlAs at 2.1 Å, which ranks 0.24 J/m² behind: valence offset +0.52 eV, conduction offset −0.26 eV, dipole −0.25 eV and work of separation 1.83 J/m², with a bare ionisation energy of 5.19 eV for AlInAs₂ and As–Al nearest across (its joined cell's furthest atom, of Al, moved 0.03 Å)", "in the same DFT with AlInP₂ ending in InP, AlP at 2.0 Å, which ranks 0.27 J/m² behind: valence offset +0.59 eV, conduction offset −0.20 eV, dipole +0.14 eV and work of separation 1.82 J/m², with a bare ionisation energy of 5.78 eV for AlInP₂ and Al–P nearest across (its joined cell's furthest atom, of In, moved 0.02 Å)"], "bonding": "shortest distance across 2.37 Å (Al–P, the film's atom first); contacts within 1.17 times their covalent radii and 0.7 Å of both atoms' shortest: Al–P 4.4 per nm² at 2.37 Å, As–Al 4.4 per nm² at 2.44 Å", "structure": {"cell_A": [[4.0, 0.0, 0.0], [0.0, 5.688, 0.0], [0.0, 0.0, 57.6]], "symbols": "In P Al P In P Al P In P Al P In P Al P In P Al P In As Al As In As Al As In As Al As In As Al As In As Al As In As Al As", "substrate_atoms": 20, "positions_from_the_learned_potential_A": [[3.99, 5.27, 7.58], [1.99, 3.94, 7.0], [2.0, 2.82, 9.09], [4.0, 1.53, 9.14], [0.0, 5.67, 11.18], [2.0, 4.11, 11.13], [2.0, 2.84, 13.14], [0.0, 1.55, 13.14], [0.0, 0.0, 15.14], [2.0, 4.14, 15.14], [2.0, 2.84, 17.14], [0.0, 1.55, 17.14], [0.0, 0.0, 19.14], [2.0, 4.14, 19.14], [2.0, 2.84, 21.12], [4.0, 1.55, 21.16], [4.0, 0.01, 23.19], [2.0, 4.14, 23.09], [2.0, 2.86, 25.07], [4.0, 1.56, 25.22], [1.99, 2.48, 49.93], [4.0, 1.06, 50.6], [0.0, 0.08, 48.34], [2.0, 4.41, 48.24], [2.0, 2.91, 46.11], [4.0, 1.28, 46.17], [4.0, 0.08, 44.02], [2.0, 4.42, 44.02], [2.0, 2.93, 41.9], [4.0, 1.31, 41.9], [4.0, 0.08, 39.77], [2.0, 4.42, 39.77], [2.0, 2.93, 37.65], [4.0, 1.31, 37.65], [4.0, 0.08, 35.52], [2.0, 4.42, 35.52], [2.0, 2.93, 33.4], [4.0, 1.31, 33.4], [3.99, 0.07, 31.29], [2.0, 4.41, 31.26], [2.0, 2.94, 29.11], [4.0, 1.32, 29.2], [4.0, 0.1, 27.09], [2.0, 4.41, 26.95]], "relaxed_positions_A": [[3.99, 5.27, 7.58], [1.99, 3.94, 7.0], [2.0, 2.82, 9.09], [4.0, 1.53, 9.14], [0.0, 5.67, 11.18], [2.0, 4.11, 11.13], [2.0, 2.84, 13.14], [0.0, 1.55, 13.14], [0.0, 0.0, 15.14], [2.0, 4.14, 15.14], [2.0, 2.84, 17.14], [0.0, 1.55, 17.14], [0.0, 0.0, 19.14], [2.0, 4.14, 19.14], [2.0, 2.84, 21.13], [4.0, 1.54, 21.16], [4.0, 0.01, 23.2], [2.0, 4.15, 23.1], [2.0, 2.86, 25.08], [4.0, 1.55, 25.23], [1.99, 2.48, 49.97], [3.99, 1.06, 50.64], [0.0, 0.08, 48.38], [2.0, 4.41, 48.28], [2.0, 2.91, 46.15], [4.0, 1.28, 46.2], [4.0, 0.08, 44.06], [2.0, 4.42, 44.06], [2.0, 2.93, 41.93], [4.0, 1.31, 41.94], [4.0, 0.08, 39.81], [2.0, 4.42, 39.81], [2.0, 2.93, 37.68], [4.0, 1.31, 37.69], [4.0, 0.08, 35.56], [2.0, 4.42, 35.56], [2.0, 2.93, 33.43], [4.0, 1.31, 33.44], [4.0, 0.08, 31.32], [2.0, 4.4, 31.29], [2.0, 2.95, 29.14], [4.0, 1.32, 29.22], [4.0, 0.1, 27.1], [2.0, 4.4, 26.97]], "largest_force_eV_per_A": 0.012}, "run_times": ["structure search with the learned potential PET-MAD and D3 (44 atoms): 160 s on 16 vCPUs (AMD EPYC).", "r²SCAN+rVV10 potentials and edges of a bulk crystal in our DFT code, 2 runs (4 atoms): 4 to 5 s each on 16 vCPUs (AMD EPYC).", "HSE06 band edges of a bulk crystal in our DFT code, 2 runs (4 atoms): 7 s each on 16 vCPUs (AMD EPYC).", "r²SCAN+rVV10 relaxation of a slab in our DFT code, 7 runs (20 to 44 atoms): 20 to 67 s each on 16 vCPUs (AMD EPYC).", "r²SCAN+rVV10 single point of a slab in our DFT code, 7 runs (20 to 44 atoms): 8 to 70 s each on 16 vCPUs (AMD EPYC, Intel Xeon)."]}